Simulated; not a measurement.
{"title": "Zr dissolved in TaB₂", "series": ["Guests in TaB₂, on the Ta site", "Zr in conducting borides, oxides and phosphides, on a metal's site"], "method": "Plane-wave PAW DFT in our DFT code, in a neutral periodic cell of the ideal crystal, of fixed size, at 0 K, with no zero-point energy or spin–orbit coupling. The learned potential PET-OMat-S 1.0 proposed starting structures, and gives none of the values. r²SCAN relaxed them with quicker settings: a 2×2×2 k-mesh, a smearing of 0.2 eV, coarser grids, larger cores for a host's late metals, and plane waves that fade out around 390 eV. r²SCAN's energies are single points at those structures, on a 6×6×5 mesh (interpolated from a coarser one) with that cutoff at 390 eV and a search for lower electronic and magnetic states, and are extrapolated from a smearing of 0.1 eV to none. PBEsol, RPBE and optB86b-vdW gave single points on the coarse mesh, with spin only where r²SCAN has moments and with those structures stretched to each one's own lattice, and take r²SCAN's correction for the mesh. Tantalum has 13 valence electrons.", "definitions": "A solution energy is that of putting one guest atom in the crystal, and is positive where that costs energy. The guest comes from hexagonal close-packed Zr. A removed host atom joins its own pure element (body-centred cubic Ta; α-rhombohedral B), so energies for different sites aren't for one equilibrium. A relaxation volume is by how much the defect would swell the crystal at a fixed shape (which the bulk modulus also assumes), from the cell's pressure. The strain energy is roughly what that swelling would take off the solution energy, and hasn't been taken off.", "known_errors": "These solution energies haven't been checked against measurements. In tests, a final mesh 1.6 times as dense moved 9 solution energies by 0.03 eV on average (0.9% of their size, and 0.06 eV at most). Cells of twice the size moved 15 solution energies by 0.05 eV on average (1.4% of their size, and 0.19 eV at most). VASP in our DFT code's place moved 9 solution energies by 0.01 eV on average (0.3% of their size, and 0.03 eV at most).", "host": {"name": "TaB₂", "structure": "AlB₂ type", "space_group": "P6/mmm (191)", "r²SCAN lattice constants, Å": [3.09, 3.09, 3.304], "r²SCAN bulk modulus, GPa": 315, "supercell": "192 sites, at least 12.36 Å from their images", "formation energy, eV per atom": {"r²SCAN": -0.68, "PBEsol": -0.71, "RPBE": -0.63, "optB86b-vdW": -0.66}, "r²SCAN mean Bader charges, e": {"Ta": 1.53, "B": -0.76}}, "sites": {"on the Ta site": {"solution energy, eV": {"against pure Ta": {"r²SCAN": -1.2, "PBEsol": -1.2, "RPBE": -1.18, "optB86b-vdW": -1.27}}, "agreement": "r²SCAN, PBEsol, RPBE and optB86b-vdW put it from -1.27 to -1.18 eV, a spread of 8% of r²SCAN's value.", "in r²SCAN": {"guest's nearest atoms' distances, Å": {"B": [2.45, 2.45, 2.45, 2.45, 2.45, 2.45, 2.45, 2.45, 2.45, 2.45, 2.45, 2.45], "Ta": [3.1, 3.1, 3.1, 3.1, 3.1, 3.1]}, "guest's Bader charge, e": 1.64, "guest's Bader volume, Å³": 10.7, "guest's moment, μB": 0.0, "relaxation volume, Å³": 2.9, "those distances in the perfect crystal, Å": {"B": [2.43, 2.43, 2.43, 2.43, 2.43, 2.43, 2.43, 2.43, 2.43, 2.43, 2.43, 2.43], "Ta": [3.09, 3.09, 3.09, 3.09, 3.09, 3.09]}, "guest's distance from the site, Å": 0.0, "largest move of a host atom, Å": 0.02, "strain energy of the fixed cell, eV": 0.0, "atoms around the guest (x y z from it, Å)": "B 0.00 1.80 1.67; B 0.00 -1.80 1.67; B 0.00 1.80 -1.67; B 0.00 -1.80 -1.67; B 1.56 0.90 1.67; B -1.56 0.90 1.67; B 1.56 -0.90 1.67; B -1.56 -0.90 1.67; B -1.56 0.90 -1.67; B -1.56 -0.90 -1.67; B 1.56 0.90 -1.67; B 1.56 -0.90 -1.67; Ta -3.10 0.00 0.00; Ta 3.10 0.00 0.00; Ta -1.55 -2.68 0.00; Ta 1.55 -2.68 0.00; Ta -1.55 2.68 0.00; Ta 1.55 2.68 0.00; Ta 0.00 0.00 3.32; Ta 0.00 0.00 -3.32"}}}, "notes_on_the_results": {"doubts": ["In r²SCAN this ideal crystal would gain by forming vacancies at any chemical potentials, so a real one probably differs from it, and nothing is given for an equilibrium."]}, "run_times": ["r²SCAN relaxation of the perfect supercell, in our DFT code (192 atoms): 106 s on 16 vCPUs (AMD EPYC).", "r²SCAN single points at the full cutoff, on the fine mesh with a search for lower electronic states, and on the coarse mesh, in our DFT code (192 atoms): 793 s on 16 vCPUs (AMD EPYC).", "single points in PBEsol, RPBE, optB86b-vdW, in our DFT code (192 atoms): 202 s on 8 vCPUs (AMD EPYC).", "relaxations of a reference crystal or molecule in each functional, in our DFT code, 8 runs (1 to 36 atoms): 5 to 49 s each on 8 vCPUs (AMD EPYC).", "a search for single sites' forms with the learned potential PET-OMat-S 1.0, which only proposes structures (192 atoms): 66 s on 4 vCPUs (Intel Xeon).", "r²SCAN relaxations of one site, in our DFT code (192 atoms): 142 s on 8 vCPUs (AMD EPYC 9755).", "r²SCAN single points at the full cutoff, on the fine mesh with a search for lower electronic states, and on the coarse mesh, in our DFT code (192 atoms): 42 s on one H100.", "single points in PBEsol, RPBE, optB86b-vdW, in our DFT code (192 atoms): 13 s on one H100."]}